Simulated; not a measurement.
{"series": "A free film of a compound in the phase polar orthorhombic (Pca2₁) with (111) faces, 8 layers of cations thick, at its crystal's own lattice, with 4 × (H2O taken up) on each face of the cell, with 1 × (H⁺ taken off on the polarisation's positive face and H⁺ added on its negative one) in the cell", "what_changes": "the compound", "about": "These values are gathered from the members' own records, and the series may have further members that aren't given here. A pair of members is compared in the methods that have both. The methods disagree on it if two put it in opposite orders, each by more than any stated margin, and it's otherwise too close to tell if one is within that margin. Signs are counted likewise. A percentage is null where the mean size is within the margin. Agreement between methods doesn't show that they're right.", "quantities": [{"quantity": "the mean surface energy of its two faces, against free H2O at 0 K, in J/m²", "methods_and_checks": ["Single points, in VASP unless another code is named, on r²SCAN+rVV10 structures that the learned potential PET-MAD searched, at 0 K with static nuclei. One-shot HSE06 is HSE06's energy and levels on r²SCAN+rVV10's orbitals, without self-consistency. It hasn't been checked against measurements. A search with twice the effort, from another seed, found a lower form, by over 0.02 J/m², in 3 of 34 films with an ending or moved ions that keep their phase. The largest gain was 0.09 J/m², or 8% of their mean surface energy. The records give the forms so found, but a film with no such start may have missed as much."], "members": [{"member": "HfO2", "note": "The first empty level of the film lies so near the vacuum's that it may be a state of the vacuum. Some of its molecules are on no cation, and its levels depend on how those are turned, so they aren't compared.", "r²SCAN+rVV10": -0.293, "r²SCAN": -0.33, "PBEsol": -0.414, "LDA": -0.746, "one-shot HSE06": -0.199}, {"member": "ZrO2", "note": "Some of its molecules are on no cation, and its levels depend on how those are turned, so they aren't compared.", "r²SCAN+rVV10": -0.319, "r²SCAN": -0.338, "PBEsol": -0.4, "LDA": -0.734, "one-shot HSE06": -0.178}, {"member": "Hf0.5Zr0.5O2", "note": "Some of its molecules are on no cation, and its levels depend on how those are turned, so they aren't compared.", "r²SCAN+rVV10": -0.305, "r²SCAN": -0.328, "PBEsol": -0.397, "LDA": -0.737, "one-shot HSE06": -0.167}], "agreement": {"margin": 0.02, "all methods": {"on_each_member's_sign": {"agree": 3, "disagree": 0}, "on_each_pair's_order": {"agree": 0, "disagree": 1, "too_close_to_tell": 2}}, "r²SCAN against r²SCAN+rVV10": {"on_each_member's_sign": {"agree": 3, "disagree": 0}, "on_each_pair's_order": {"agree": 0, "disagree": 0, "too_close_to_tell": 3}, "mean_difference": -0.0263, "mean_absolute_difference_as_percent_of_the_mean_size": 8.6, "mean_absolute_difference_in_changes_between_members_as_percent_of_their_mean_size": null}, "PBEsol against r²SCAN+rVV10": {"on_each_member's_sign": {"agree": 3, "disagree": 0}, "on_each_pair's_order": {"agree": 0, "disagree": 0, "too_close_to_tell": 3}, "mean_difference": -0.098, "mean_absolute_difference_as_percent_of_the_mean_size": 32.1, "mean_absolute_difference_in_changes_between_members_as_percent_of_their_mean_size": null}, "LDA against r²SCAN+rVV10": {"on_each_member's_sign": {"agree": 3, "disagree": 0}, "on_each_pair's_order": {"agree": 0, "disagree": 0, "too_close_to_tell": 3}, "mean_difference": -0.433, "mean_absolute_difference_as_percent_of_the_mean_size": 141.8, "mean_absolute_difference_in_changes_between_members_as_percent_of_their_mean_size": null}, "one-shot HSE06 against r²SCAN+rVV10": {"on_each_member's_sign": {"agree": 3, "disagree": 0}, "on_each_pair's_order": {"agree": 0, "disagree": 1, "too_close_to_tell": 2}, "mean_difference": 0.124, "mean_absolute_difference_as_percent_of_the_mean_size": 40.7, "mean_absolute_difference_in_changes_between_members_as_percent_of_their_mean_size": null}}}, {"quantity": "the film's energy over the compound's usual crystal, against free H2O at 0 K, in meV per cation", "methods_and_checks": ["Single points, in VASP unless another code is named, on r²SCAN+rVV10 structures that the learned potential PET-MAD searched, at 0 K with static nuclei. One-shot HSE06 is HSE06's energy and levels on r²SCAN+rVV10's orbitals, without self-consistency. It hasn't been checked against measurements. A search with twice the effort, from another seed, found a lower form, by over 0.02 J/m², in 3 of 34 films with an ending or moved ions that keep their phase. The largest gain was 0.09 J/m², or 8% of their mean surface energy. The records give the forms so found, but a film with no such start may have missed as much."], "members": [{"member": "HfO2", "note": "The first empty level of the film lies so near the vacuum's that it may be a state of the vacuum. Some of its molecules are on no cation, and its levels depend on how those are turned, so they aren't compared.", "r²SCAN+rVV10": -6.5, "r²SCAN": 3.8, "PBEsol": -12.5, "LDA": -82.1, "one-shot HSE06": 37.1}, {"member": "ZrO2", "note": "Some of its molecules are on no cation, and its levels depend on how those are turned, so they aren't compared.", "r²SCAN+rVV10": -22.2, "r²SCAN": -10.4, "PBEsol": -19.0, "LDA": -90.8, "one-shot HSE06": 30.5}, {"member": "Hf0.5Zr0.5O2", "note": "Some of its molecules are on no cation, and its levels depend on how those are turned, so they aren't compared.", "r²SCAN+rVV10": -15.3, "r²SCAN": -3.4, "PBEsol": -15.1, "LDA": -87.1, "one-shot HSE06": 36.5}], "agreement": {"margin": 3.0, "all methods": {"on_each_member's_sign": {"agree": 0, "disagree": 3}, "on_each_pair's_order": {"agree": 2, "disagree": 0, "too_close_to_tell": 1}}, "r²SCAN against r²SCAN+rVV10": {"on_each_member's_sign": {"agree": 2, "disagree": 1}, "on_each_pair's_order": {"agree": 3, "disagree": 0}, "mean_difference": 11.3, "mean_absolute_difference_as_percent_of_the_mean_size": 77.3, "mean_absolute_difference_in_changes_between_members_as_percent_of_their_mean_size": 10.2}, "PBEsol against r²SCAN+rVV10": {"on_each_member's_sign": {"agree": 3, "disagree": 0}, "on_each_pair's_order": {"agree": 2, "disagree": 0, "too_close_to_tell": 1}, "mean_difference": -0.867, "mean_absolute_difference_as_percent_of_the_mean_size": 21.4, "mean_absolute_difference_in_changes_between_members_as_percent_of_their_mean_size": 58.6}, "LDA against r²SCAN+rVV10": {"on_each_member's_sign": {"agree": 3, "disagree": 0}, "on_each_pair's_order": {"agree": 3, "disagree": 0}, "mean_difference": -72.0, "mean_absolute_difference_as_percent_of_the_mean_size": 490.9, "mean_absolute_difference_in_changes_between_members_as_percent_of_their_mean_size": 44.6}, "one-shot HSE06 against r²SCAN+rVV10": {"on_each_member's_sign": {"agree": 0, "disagree": 3}, "on_each_pair's_order": {"agree": 2, "disagree": 0, "too_close_to_tell": 1}, "mean_difference": 49.4, "mean_absolute_difference_as_percent_of_the_mean_size": 336.6, "mean_absolute_difference_in_changes_between_members_as_percent_of_their_mean_size": 58.0}}}, {"quantity": "the energy of the change from the bare film, against free H2O at 0 K, in eV for the whole cell", "methods_and_checks": ["Single points, in VASP unless another code is named, on r²SCAN+rVV10 structures that the learned potential PET-MAD searched, at 0 K with static nuclei. One-shot HSE06 is HSE06's energy and levels on r²SCAN+rVV10's orbitals, without self-consistency. It hasn't been checked against measurements. A search with twice the effort, from another seed, found a lower form, by over 0.02 J/m², in 3 of 34 films with an ending or moved ions that keep their phase. The largest gain was 0.09 J/m², or 8% of their mean surface energy. The records give the forms so found, but a film with no such start may have missed as much."], "members": [{"member": "HfO2", "note": "The first empty level of the film lies so near the vacuum's that it may be a state of the vacuum. Some of its molecules are on no cation, and its levels depend on how those are turned, so they aren't compared.", "r²SCAN+rVV10": -12.19, "r²SCAN": -10.881, "PBEsol": -10.91, "LDA": -14.196, "one-shot HSE06": -9.264}, {"member": "ZrO2", "note": "Some of its molecules are on no cation, and its levels depend on how those are turned, so they aren't compared.", "r²SCAN+rVV10": -11.424, "r²SCAN": -10.11, "PBEsol": -10.15, "LDA": -13.484, "one-shot HSE06": -8.562}, {"member": "Hf0.5Zr0.5O2", "note": "Some of its molecules are on no cation, and its levels depend on how those are turned, so they aren't compared.", "r²SCAN+rVV10": -11.68, "r²SCAN": -10.353, "PBEsol": -10.403, "LDA": -13.715, "one-shot HSE06": -8.732}], "agreement": {"margin": 0.03, "all methods": {"on_each_member's_sign": {"agree": 3, "disagree": 0}, "on_each_pair's_order": {"agree": 3, "disagree": 0}}, "r²SCAN against r²SCAN+rVV10": {"on_each_member's_sign": {"agree": 3, "disagree": 0}, "on_each_pair's_order": {"agree": 3, "disagree": 0}, "mean_difference": 1.32, "mean_absolute_difference_as_percent_of_the_mean_size": 11.2, "mean_absolute_difference_in_changes_between_members_as_percent_of_their_mean_size": 2.3}, "PBEsol against r²SCAN+rVV10": {"on_each_member's_sign": {"agree": 3, "disagree": 0}, "on_each_pair's_order": {"agree": 3, "disagree": 0}, "mean_difference": 1.28, "mean_absolute_difference_as_percent_of_the_mean_size": 10.9, "mean_absolute_difference_in_changes_between_members_as_percent_of_their_mean_size": 0.8}, "LDA against r²SCAN+rVV10": {"on_each_member's_sign": {"agree": 3, "disagree": 0}, "on_each_pair's_order": {"agree": 3, "disagree": 0}, "mean_difference": -2.03, "mean_absolute_difference_as_percent_of_the_mean_size": 17.3, "mean_absolute_difference_in_changes_between_members_as_percent_of_their_mean_size": 7.0}, "one-shot HSE06 against r²SCAN+rVV10": {"on_each_member's_sign": {"agree": 3, "disagree": 0}, "on_each_pair's_order": {"agree": 3, "disagree": 0}, "mean_difference": 2.91, "mean_absolute_difference_as_percent_of_the_mean_size": 24.8, "mean_absolute_difference_in_changes_between_members_as_percent_of_their_mean_size": 11.2}}}, {"quantity": "the mean surface stress, in N/m", "methods_and_checks": ["Single points, in VASP unless another code is named, on r²SCAN+rVV10 structures that the learned potential PET-MAD searched, at 0 K with static nuclei. One-shot HSE06 is HSE06's energy and levels on r²SCAN+rVV10's orbitals, without self-consistency. It hasn't been checked against measurements. A search with twice the effort, from another seed, found a lower form, by over 0.02 J/m², in 3 of 34 films with an ending or moved ions that keep their phase. The largest gain was 0.09 J/m², or 8% of their mean surface energy. The records give the forms so found, but a film with no such start may have missed as much."], "members": [{"member": "HfO2", "note": "The first empty level of the film lies so near the vacuum's that it may be a state of the vacuum. Some of its molecules are on no cation, and its levels depend on how those are turned, so they aren't compared.", "r²SCAN+rVV10": 0.82}, {"member": "ZrO2", "note": "Some of its molecules are on no cation, and its levels depend on how those are turned, so they aren't compared.", "r²SCAN+rVV10": 0.95}, {"member": "Hf0.5Zr0.5O2", "note": "Some of its molecules are on no cation, and its levels depend on how those are turned, so they aren't compared.", "r²SCAN+rVV10": 1.07}]}, {"quantity": "the polar shift in the film's middle, as a percentage of the crystal's", "methods_and_checks": ["Single points, in VASP unless another code is named, on r²SCAN+rVV10 structures that the learned potential PET-MAD searched, at 0 K with static nuclei. One-shot HSE06 is HSE06's energy and levels on r²SCAN+rVV10's orbitals, without self-consistency. It hasn't been checked against measurements. A search with twice the effort, from another seed, found a lower form, by over 0.02 J/m², in 3 of 34 films with an ending or moved ions that keep their phase. The largest gain was 0.09 J/m², or 8% of their mean surface energy. The records give the forms so found, but a film with no such start may have missed as much. With hydrogen on the faces, the levels depend on which of several nearly tied arrangements is lowest. In 33 of our first 94 watered films with several forms, those within 0.1 eV of each other differed by over 0.5 eV in the vacuum's step, and by up to 1.9 eV, or 30% of an ionisation energy."], "members": [{"member": "HfO2", "note": "The first empty level of the film lies so near the vacuum's that it may be a state of the vacuum. Some of its molecules are on no cation, and its levels depend on how those are turned, so they aren't compared.", "r²SCAN+rVV10": 103.0}, {"member": "ZrO2", "note": "Some of its molecules are on no cation, and its levels depend on how those are turned, so they aren't compared.", "r²SCAN+rVV10": 104.0}, {"member": "Hf0.5Zr0.5O2", "note": "Some of its molecules are on no cation, and its levels depend on how those are turned, so they aren't compared.", "r²SCAN+rVV10": 104.0}]}]}